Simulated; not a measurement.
{"material": "amorphous Al₅₆Si₃₂Y₇Sc₅ oxide", "family": "silicate, aluminate and oxynitride glasses", "design": {"Al": 56, "Mg": 0, "Sr": 0, "La": 0, "Y": 7, "Sc": 5, "Ta": 0, "Ti": 0, "nitrogen": 0}, "nominal_atomic_percent": {"Al": 21.05, "Si": 12.03, "Y": 2.63, "Sc": 1.88, "O": 62.41}, "method": "One small cell of this glass, which a learned potential quenched from the melt. r²SCAN in the DFT code relaxed the atoms without spin, in a cell whose volume the potential had set, and HSE06 was run on the result. A gap lies between a cell's highest filled and lowest empty levels at Γ, so tail and defect states count. The formation energy is from the elements' crystals and O₂ and N₂ molecules, with no correction. The quench is many orders of magnitude faster than any real melt's, and the glass has no hydrogen or pores, so a deposited film may be denser or lighter. This composition may crystallise or unmix when it is really melted.", "check_against_measurements": "None of these values has been checked against measurements.", "atoms_in_the_cell": {"Al": 17, "O": 50, "Sc": 1, "Si": 10, "Y": 2}, "shows_crystalline_order": false, "formation_energy_ev_per_atom": -3.108, "r2scan_gap_ev": 4.178, "hse06_gap_ev": 5.277, "relaxation": {"converged": true, "steps": 5, "energy_change_ev": -0.076, "largest_force_left_ev_per_angstrom": 0.053}, "structure_from_the_learned_potential": {"cubic_cell_side_angstrom": 10.081, "positions_angstrom": {"Al": [[5.729, 2.258, 5.118], [2.665, 2.444, 4.379], [6.736, 6.47, 7.236], [9.502, 5.306, 7.163], [5.28, 4.071, 3.089], [1.866, 3.505, 7.467], [4.756, 3.467, 0.249], [9.726, 3.801, 9.826], [9.086, 8.287, 6.414], [7.283, 1.864, 9.988], [6.766, 9.041, 5.053], [1.648, 1.48, 0.017], [8.151, 3.373, 4.852], [9.43, 1.849, 2.237], [6.671, 0.306, 2.652], [1.165, 7.115, 5.114], [0.576, 4.133, 4.466]], "O": [[9.586, 5.258, 0.674], [4.06, 7.348, 0.429], [1.931, 0.881, 4.483], [9.749, 1.536, 6.844], [0.401, 4.253, 8.248], [0.371, 8.835, 5.095], [7.419, 2.26, 6.022], [4.02, 7.618, 7.713], [7.653, 1.074, 8.484], [10.053, 0.361, 2.847], [4.349, 2.685, 3.899], [3.227, 4.52, 7.66], [9.257, 4.399, 5.683], [0.631, 7.535, 0.002], [8.067, 5.638, 8.073], [9.572, 7.285, 2.351], [0.928, 5.768, 4.115], [6.177, 7.061, 8.852], [6.583, 3.685, 4.181], [1.873, 3.538, 3.148], [4.866, 2.787, 6.563], [3.155, 9.727, 6.574], [8.021, 3.432, 9.851], [2.856, 7.347, 5.357], [1.979, 2.047, 8.455], [5.445, 4.189, 8.902], [1.734, 3.301, 5.672], [9.359, 3.025, 3.592], [5.459, 1.783, 0.134], [3.943, 5.278, 2.958], [5.217, 9.821, 1.837], [9.563, 8.831, 8.032], [3.148, 3.738, 0.88], [3.1, 0.86, 0.715], [7.745, 1.368, 1.641], [1.996, 8.679, 3.043], [6.27, 0.683, 4.318], [1.856, 5.957, 1.686], [8.539, 8.889, 0.566], [5.143, 8.443, 5.286], [0.102, 6.809, 6.536], [7.515, 7.509, 6.004], [4.933, 9.477, 9.324], [7.459, 8.82, 3.138], [5.85, 4.147, 1.436], [0.744, 0.044, 9.655], [7.13, 6.759, 1.423], [0.325, 2.467, 0.784], [8.005, 9.821, 6.131], [5.61, 5.349, 6.556]], "Sc": [[7.078, 5.363, 10.045]], "Si": [[2.648, 4.6, 2.163], [0.372, 6.488, 1.226], [4.776, 4.215, 7.358], [8.13, 7.914, 1.88], [1.073, 9.764, 3.794], [8.205, 1.161, 6.975], [4.596, 0.38, 0.472], [4.758, 7.84, 9.149], [3.817, 8.311, 6.237], [9.846, 8.839, 9.639]], "Y": [[3.709, 7.599, 2.512], [1.3, 0.276, 7.268]]}}, "structure_relaxed_by_dft": {"cubic_cell_side_angstrom": 10.081, "positions_angstrom": {"Al": [[5.735, 2.258, 5.122], [2.667, 2.44, 4.379], [6.727, 6.483, 7.227], [9.493, 5.312, 7.181], [5.272, 4.058, 3.091], [1.866, 3.506, 7.474], [4.745, 3.482, 0.245], [9.714, 3.792, 9.818], [9.1, 8.283, 6.426], [7.27, 1.866, 9.965], [6.779, 9.037, 5.066], [1.65, 1.482, 0.037], [8.149, 3.384, 4.869], [9.422, 1.851, 2.244], [6.674, 0.298, 2.645], [1.188, 7.092, 5.147], [0.577, 4.128, 4.476]], "O": [[9.579, 5.248, 0.672], [4.08, 7.365, 0.442], [1.937, 0.879, 4.464], [9.766, 1.544, 6.857], [0.392, 4.243, 8.244], [0.398, 8.827, 5.102], [7.417, 2.258, 6.03], [4.029, 7.613, 7.705], [7.646, 1.067, 8.475], [10.038, 0.356, 2.856], [4.353, 2.665, 3.889], [3.219, 4.54, 7.643], [9.262, 4.407, 5.692], [0.623, 7.529, 10.079], [8.053, 5.649, 8.084], [9.56, 7.263, 2.336], [0.944, 5.758, 4.141], [6.174, 7.075, 8.852], [6.581, 3.684, 4.183], [1.86, 3.529, 3.144], [4.85, 2.802, 6.543], [3.164, 9.732, 6.572], [8.008, 3.436, 9.838], [2.878, 7.355, 5.336], [2.001, 2.06, 8.484], [5.43, 4.199, 8.894], [1.734, 3.288, 5.676], [9.351, 3.024, 3.598], [5.451, 1.796, 0.131], [3.935, 5.267, 2.953], [5.227, 9.826, 1.818], [9.574, 8.842, 8.04], [3.139, 3.734, 0.88], [3.1, 0.857, 0.734], [7.737, 1.367, 1.631], [2.0, 8.697, 3.014], [6.276, 0.676, 4.312], [1.847, 5.942, 1.676], [8.538, 8.874, 0.567], [5.157, 8.454, 5.289], [0.112, 6.807, 6.56], [7.534, 7.504, 5.991], [4.911, 9.487, 9.302], [7.46, 8.811, 3.121], [5.844, 4.148, 1.434], [0.75, 0.043, 9.674], [7.119, 6.753, 1.415], [0.312, 2.461, 0.786], [8.024, 9.825, 6.13], [5.61, 5.355, 6.555]], "Sc": [[7.052, 5.373, 10.026]], "Si": [[2.64, 4.592, 2.165], [0.372, 6.482, 1.214], [4.768, 4.225, 7.341], [8.129, 7.899, 1.871], [1.079, 9.763, 3.799], [8.227, 1.166, 6.972], [4.594, 0.39, 0.457], [4.748, 7.85, 9.143], [3.821, 8.32, 6.229], [9.847, 8.843, 9.644]], "Y": [[3.711, 7.602, 2.527], [1.316, 0.267, 7.324]]}}, "run_times": ["a learned potential's quench at 7 K/ps in LAMMPS, 4 melts to a run, 4 runs (399 atoms): 4,223 to 4,359 s each on 4 vCPUs (AMD EPYC).", "a learned potential's quench of 6 small cells in LAMMPS (80 atoms): 204 s on 4 vCPUs (AMD EPYC).", "r²SCAN relaxation, 6 runs (77 to 80 atoms): 23 to 64 s each on 16 vCPUs (Intel Xeon).", "r²SCAN single point, 6 runs (77 to 80 atoms): 7 to 17 s each on 16 vCPUs (Intel Xeon).", "HSE06 single point, 6 runs (77 to 80 atoms): 10 to 27 s each on 16 vCPUs (AMD EPYC, Intel Xeon)."]}